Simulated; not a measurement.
{"property": "local vibrational modes of a defect", "host": "4H-SiC", "formula": "SiC", "defect": "P on a site of Si paired with S on a site of C", "symbol": "P_Si–S_C", "charge": "+1", "space_group_of_the_host": "P6_3mc", "series": ["Local modes of P on a site of Si paired with another defect, in 4H-SiC", "Local modes of P_Si–S_C in 4H-SiC, by charge", "Local modes of P_Si–S_C(+1) across hosts"], "method": "Every value is calculated by DFT, and not measured, in the plane-wave PAW program VASP 6.6.1, and is in the meta-GGA r²SCAN unless it's under another method's name. The cell has 96 sites, on the lattice of r²SCAN in our DFT code, with one mean-value k-point, a cutoff of 500 eV and the PAW files C_GW_new, P_GW, S_GW and Si. Its charge has a uniform background, and its forces no correction for that. Each run began with a rough one in PBEsol, from neutral atoms, whose mismatch in charge can set off a BRMIX warning there. The form and spin that it starts from were the lowest at this charge in HSE06, in a search of many sites, shapes and spins in our DFT code, on an earlier build, in which this charge is stable for some Fermi levels. That leaves out states whose carrier spreads into the host's bands. Such a search misses a lower form in about 4% of cases. r²SCAN relaxed that start, and moved the light atom (P#1) by ±0.02 Å along three axes. The other force constants began as the perfect supercell's in r²SCAN, with guessed springs for new bonds. Those that a local mode needs were then calculated, by further moves along it, until at least 95% of it lay along calculated moves. That analysis is by our own code. To compare methods, the screened hybrid HSE06 and the GGAs PBEsol and RPBE were each set to relax the defect in that cell, and to move it there along the highest of those modes, up to three (only the highest of a degenerate set), allowing for a small change in their shape. All keep that one lattice. Each method's own would change its values. There is no dispersion term, spin–orbit coupling, temperature or zero-point expansion of the lattice.", "lab_check": "For modes of heavier atoms, r²SCAN passed a check against 45 measured lines in semiconductors, with none in an oxide. It found no mode for one. Its harmonic values of the rest were 2.0% off on average and 9% at worst, and its changes between defects in one host were 8% off, with the right sign in 269 of the 270 that were over 3%. HSE06 was about 2% off, and PBEsol and RPBE 3 to 4% too low. Over both H and heavier atoms, 45 isotope shifts were 4.6% off. Most of the measured lines were read in abstracts, reviews and tables, and no mode in a gap of the host's bands was among them.", "known_error": "In 95 defects in oxides, nitrides and other crystals with wide gaps, a cell of about twice this size changed local modes by 0.5% on average and 2.6% at most, but for one that relaxed otherwise. A 2×2×2 k-mesh changed those of about 120 defects by 0.2% on average and 3% at most. Harder PAW files at 950 eV changed 115 defects' modes by 0.5% on average and 7% at most. Moving every atom changed three defects' by at most 0.2%. A mode near a band's edge can count as local in one cell and not in another, and one can be missed if it's weakly localised, above all in a gap, or if it lies mostly on a displaced neighbour. Under 1,000 cm⁻¹ HSE06's values, which come from its forces, are now and then rough. ", "definitions": "A local mode here lies outside the perfect crystal's phonon bands (over 1% above their top, or in a gap and 2.5% clear of them), and has at least 30% of its kinetic energy on the light atoms and their neighbours. The defect's other atoms may have modes of their own, which are given apart, and only where they were calculated and lie over 2% above the bands. The point group is that of the atoms within about 3 Å of the defect, to 0.05 Å. Modes that it makes degenerate are given as one, at their mean, since the cell's shape and its k-points can split them, and can lower the point group too. Wavenumbers are harmonic unless they're called anharmonic, and are for each element's commonest isotope. Whether a mode shows in infrared absorption or Raman scattering isn't calculated. A light atom's force constants and own wavenumbers are with every other atom held, along its three principal axes, and aren't lines of a spectrum. Its quartiles are those of the wavenumbers among which its kinetic energy along that axis is shared once all atoms move. Inside the host's bands these are rough, since they rest mostly on the perfect crystal's force constants, and are no sharp lines. A small v is a vacancy.", "structure_in_r²SCAN": {"shape": "One P lies 0.79 Å from a 4-fold site of Si, with 3 C at 1.80 to 1.81 Å and 3 Si at 2.48 Å. One S lies on a 4-fold site of C, with 3 Si at 2.14 to 2.15 Å and 1 P at 2.62 Å. Those two atoms are 2.62 Å apart.", "point_group": "Cs", "atoms_Å": {"P#1": "0.000 0.000 0.000", "C#2": "-1.556 0.159 -0.900", "C#3": "1.555 0.162 -0.902", "C#4": "-0.002 -0.742 1.653", "Si#5": "-0.001 1.082 2.227", "Si#6": "-1.511 1.953 -0.239", "Si#7": "1.512 1.954 -0.241", "S#8": "-0.004 -2.469 -0.870"}, "largest_force_left_eV/Å": 0.003}, "electrons_in_r²SCAN": {"net_spin_μB": 0, "least_gap_within_one_spin_at_the_k_point_eV": 1.9, "energies_of_other_net_spins_above_it_unrelaxed_eV": {"2 μB": 1.9}}, "top_of_the_host's_phonon_bands_in_r²SCAN": "956 cm⁻¹, from the force constants of a perfect cell of 160 sites. Those lack the long-range field of the longest longitudinal optical waves, which may lie higher, or in a gap. Without that field a gap among the optical bands can also close, and a mode in it then isn't listed.", "local_modes": [{"r²SCAN_wavenumber_cm⁻¹": 691, "degeneracy": 1, "lies": "in the gap between the host's phonon bands, from 627 to 740 cm⁻¹", "motion": "It's mostly a motion of other atoms, with under a tenth of its kinetic energy on P#1.", "shares_of_its_kinetic_energy": {"C#3": 0.45, "C#4": 0.15, "Si#7": 0.1, "C#2": 0.07, "P#1": 0.03, "Si#5": 0.03}, "moves_for_a_longest_of_1": {"P#1": "-0.13 -0.03 0.09", "C#2": "0.16 -0.35 -0.06", "C#3": "0.40 0.91 0.11", "C#4": "0.00 -0.39 -0.42", "Si#5": "-0.01 0.15 0.08", "Si#6": "-0.02 0.10 0.03", "Si#7": "-0.04 -0.30 -0.08"}, "changes_of_bonds_with_those_moves": {"P#1–C#2": -0.2, "P#1–C#3": 0.53, "P#1–C#4": -0.32, "P#1–Si#7": -0.13}, "isotopes_in_r²SCAN": [{"change": "¹³C in place of ¹²C at C#3", "wavenumber_cm⁻¹": 671, "shift_cm⁻¹": -19.2}], "by_method_cm⁻¹": {"r²SCAN": 691, "HSE06": 696, "PBEsol": 683, "RPBE": 684}, "methods'_range_as_%_of_their_mean": 2.0}, {"r²SCAN_wavenumber_cm⁻¹": 689, "degeneracy": 1, "lies": "in the gap between the host's phonon bands, from 627 to 740 cm⁻¹", "motion": "It's mostly a motion of other atoms, with under a tenth of its kinetic energy on P#1.", "shares_of_its_kinetic_energy": {"C#4": 0.45, "C#2": 0.14, "Si#5": 0.1, "C#3": 0.06, "Si#6": 0.03, "P#1": 0.02}, "moves_for_a_longest_of_1": {"P#1": "-0.08 0.05 -0.11", "C#2": "0.20 -0.52 -0.08", "C#3": "0.18 0.32 0.05", "C#4": "-0.01 0.67 0.75", "Si#5": "0.00 -0.28 -0.15", "Si#6": "-0.02 0.15 0.04", "Si#7": "-0.02 -0.12 -0.03"}, "changes_of_bonds_with_those_moves": {"P#1–C#2": -0.3, "P#1–C#3": 0.17, "P#1–C#4": 0.53, "P#1–Si#5": -0.18, "P#1–Si#7": -0.1}, "isotopes_in_r²SCAN": [{"change": "¹³C in place of ¹²C at C#4", "wavenumber_cm⁻¹": 671, "shift_cm⁻¹": -17.9}], "by_method_cm⁻¹": {"r²SCAN": 689, "HSE06": 695, "PBEsol": 677, "RPBE": 682}, "methods'_range_as_%_of_their_mean": 2.6}, {"r²SCAN_wavenumber_cm⁻¹": 684, "degeneracy": 1, "lies": "in the gap between the host's phonon bands, from 627 to 740 cm⁻¹", "motion": "It's mostly a motion of other atoms, with under a tenth of its kinetic energy on P#1.", "shares_of_its_kinetic_energy": {"C#2": 0.43, "C#3": 0.13, "Si#6": 0.12, "C#4": 0.05, "Si#7": 0.04}, "moves_for_a_longest_of_1": {"P#1": "0.04 0.02 0.06", "C#2": "-0.44 0.89 0.08", "C#3": "0.26 0.48 0.00", "C#4": "0.00 0.20 0.29", "Si#5": "0.00 -0.12 -0.07", "Si#6": "0.05 -0.33 -0.08", "Si#7": "-0.03 -0.19 -0.05"}, "changes_of_bonds_with_those_moves": {"P#1–C#2": 0.48, "P#1–C#3": 0.26, "P#1–C#4": 0.14, "P#1–Si#5": -0.17, "P#1–Si#6": -0.27, "P#1–Si#7": -0.2}, "isotopes_in_r²SCAN": [{"change": "¹³C in place of ¹²C at C#2", "wavenumber_cm⁻¹": 668, "shift_cm⁻¹": -16.0}], "by_method_cm⁻¹": {"r²SCAN": 684, "HSE06": 692, "PBEsol": 674, "RPBE": 677}, "methods'_range_as_%_of_their_mean": 2.6}], "light_atoms_in_r²SCAN": [{"atom": "P#1", "neighbours_Å": {"C#2": 1.805, "C#3": 1.805, "C#4": 1.812, "Si#5": 2.476, "Si#6": 2.481, "Si#7": 2.482}, "principal_axes": [{"axis": "0.99 0.06 -0.13", "force_constant_eV/Å²": 32.4, "own_wavenumber_cm⁻¹": 533, "quartiles_cm⁻¹": [330, 410, 570]}, {"axis": "0.14 -0.33 0.94", "force_constant_eV/Å²": 31.9, "own_wavenumber_cm⁻¹": 529, "quartiles_cm⁻¹": [330, 410, 570]}, {"axis": "0.01 -0.94 -0.33", "force_constant_eV/Å²": 15.3, "own_wavenumber_cm⁻¹": 367, "quartiles_cm⁻¹": [290, 360, 420]}]}], "bonds_by_method_Å": {"mean from P#1 to C#2, C#3 and C#4": {"r²SCAN": 1.807, "HSE06": 1.806, "PBEsol": 1.804, "RPBE": 1.809}}, "host_crystal": {"primitive_cell_Å": ["3.0779 0.0000 0.0000", "-1.5390 2.6655 0.0000", "0.0000 0.0000 10.0772"], "supercell_matrices": {"96 sites": [[4, 2, 0], [-2, 2, 0], [1, 2, 1]]}}, "run_times": ["r²SCAN relaxation, force constants and local modes, in VASP, in the small cell (96 atoms): 2,097 s on 16 vCPUs (AMD EPYC).", "HSE06 relaxation and displacements, in VASP, in the small cell (96 atoms): 1,175 s on 32 vCPUs (AMD EPYC).", "PBEsol relaxation and displacements, in VASP, in the small cell (96 atoms): 348 s on 16 vCPUs (AMD EPYC).", "RPBE relaxation and displacements, in VASP, in the small cell (96 atoms): 251 s on 16 vCPUs (Intel Xeon).", "r²SCAN single point at another spin, in VASP, in the small cell (96 atoms): 114 s on 16 vCPUs (AMD EPYC)."]}